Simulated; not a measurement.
{"step": "CH2N(CH2)CHCH* → CH2NCH2* + C2H2*", "face": "δ-Ni₂Si(100)", "method": "r²SCAN+rVV10 single points in two plane-wave PAW programs, our DFT code and VASP 6.6.1 (at 600 eV, mostly on its GW or hard potentials, with real-space projectors and from a rough start in RPBE), on a saddle and the minima on its two sides, as rev-vdW-DF2 made them from a learned potential's path. They share the slab of 72 atoms, the k-mesh and the smearing. Both values are without spin, so that they can be compared. rev-vdW-DF2 found no moment at the saddle, though r²SCAN may have a lower, magnetic state. The minima needn't be the lowest states of the reactants and products, and a star marks what is adsorbed. This tests the programs, and says nothing of the functional's own error.", "bonded": {"before": "C to 2 Ni; C to 1 Ni (×3); N to 1 Ni", "top": "C to 2 Ni; C to 1 Ni (×3); N to 1 Ni", "after": "C to 2 Ni and 1 Si (×2); N to 1 Ni; C to 1 Ni (×2)"}, "top_above_the_minimum_before_it_eV": {"our DFT code": 1.04, "VASP": 1.053, "difference": "0.013 eV, 1.2% of their mean size"}, "top_above_the_minimum_after_it_eV": {"our DFT code": 0.989, "VASP": 0.994, "difference": "0.005 eV, 0.5% of their mean size"}, "run_times": ["r²SCAN+rVV10 single point on a slab in our DFT code, with a search for lower electronic states, 3 runs (83 atoms): 108 to 136 s each on 16 vCPUs (AMD EPYC)."]}